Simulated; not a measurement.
{"reaction": "Mo((CH3)3CN)2Cl2 + Si2H6 → MoH((CH3)3CN)2Cl + SiH3SiH2Cl", "what": "Exchange of ligands in the gas: Cl on Mo changes places with H on the Si of Si2H6.", "abbreviations": {"(CH3)3CN": "tert-butylimido, bound by N"}, "about": "One reaction of two uncharged molecules in the gas. The first is a precursor for atomic layer or chemical vapour deposition, a fragment of one or the product of its earlier exchanges, and the other a co-reactant, etchant, by-product or radical that it may meet. Such reactions run where doses overlap, and are only analogues of those on a surface. The reaction was listed by rule, so the same pair may react faster in another way, and its molecules may never have been made. Each is taken as a monomer, though some, such as BH3 and many of Al's, dimerise. Formulas show which atoms are joined, and no multiple bonds.", "method": {"program": "PySCF 2.15.1, in Gaussian basis sets with density fitting. Elements beyond Kr have scalar-relativistic core potentials, and lighter ones no relativity.", "search": "The learned potential OrbMol-v2 searched each molecule's shapes, conformers and spins. It sought the path from random guesses with the bonds half made, and by drawing the free molecules together, and followed each saddle down on both sides. Isomers of one complex are taken to interconvert freely.", "structures": "The lowest few forms of each molecule and the lowest path's saddles were relaxed in ωB97X-D3(BJ), in def2-TZVP with def2-SVP on C and H. So were that path's intermediates, and the reactants' complex and the deepest one where the potential binds them by over 34 kJ/mol, in one whole spin. That functional also gave the harmonic vibrations (by finite differences), the dipoles, the Mayer bond orders and the Hirshfeld charges, whose free atoms are spherical, spin-restricted Hartree–Fock ones.", "energies": "Single points on those structures in def2-TZVPD, with no counterpoise correction. ωB97M-V is the main method, and each molecule has the spin that is lowest in it. Open shells are unrestricted, and so is a singlet saddle, pair's complex or molecule with a partly filled d shell, where ωB97X-D3(BJ) finds that lower. Those states were tested for stability only in that functional, from which the others start. The d⁰ molecules of Cr, Ru and Os were tested too, unless a doubt says otherwise, but are taken as open shells only where all four functionals prefer that by 8 kJ/mol or more, since exact exchange favours it. Other singlet molecules are restricted and untested. r²SCAN has no exact exchange, and usually puts barriers too low. Spin–orbit coupling is left out, but for the levels of free O, OH and halogen atoms, which are from separate first-order PBE0 runs in our DFT code.", "thermal_terms": "Ideal gases at 1 bar, of rigid rotors with unscaled harmonic vibrations, each in one conformer. The entropy of modes under about 100 cm⁻¹ is damped by Grimme's formula. All the methods share these terms.", "rates": "Transition-state theory from the free reactants over each saddle, with Eckart's tunnelling. That is in series with their meeting, as hard spheres 5 Å across, and with the products' parting, by detailed balance with such a meeting (or for a single product, with its falling apart at kT/h). They're forward rates, in the limit of high pressure, with any complex in a steady state. An error of 10 kJ/mol changes one eightfold at 300 °C. The shared entropies' error can be tenfold too, and isn't in the spread."}, "known_errors": ["Against measurements on small molecules, ωB97M-V missed three of our five marks. Its reaction enthalpies are off by 7 kJ/mol on average (8%) in 27 cases with no transition metal, which passed, and by 20 (24%) in 14 with one, which missed. Its 16 rates of abstraction are off threefold on average, which passed. Its 12 other rates are off twentyfold, and their changes between like cases by 106%, which missed. The worst are its only two of transition metals: Ti(NMe2)4 with NH3 is ten million times too slow, for no known reason, and Fe(CO)4 with H2, which changes spin, 20,000 times too fast. Its 20 activation energies are off by 7 kJ/mol (42%), which missed. In that order CCSD(T), which lacks that Ti case, is off by 6%, 16%, elevenfold, eightfold and 21%. Four more cases have no calculated rate. Nearly all the rates are of silanes and germanes, and none is of Mo, W, Ru, Rh or Ir, nor of an exchange between centres, a silylation, an addition to an oxo or a transfer of O.", "In 47 random cases with a rate, most of them small, a separate search from other random starts gave one over ten times higher in 1 (2%), by 300,000 times, and over ten times lower in 2.", "DFT refines only the potential's lowest saddle for a stage, unless that fails. "], "molecules": {"Mo((CH3)3CN)2Cl2": {"spin": "singlet", "reacting_bonds": ["Mo–Cl 2.29 Å, order 0.93"], "charges_e": ["Mo +0.70"], "dipole_D": 4.98, "symmetry_number": 2}, "Si2H6": {"spin": "singlet", "reacting_bonds": ["Si–H 1.49 Å, order 0.95"], "charges_e": ["Si +0.20"], "dipole_D": 0.0, "symmetry_number": 6}, "MoH((CH3)3CN)2Cl": {"spin": "singlet", "reacting_bonds": ["Mo–H 1.70 Å, order 0.88"], "charges_e": ["Mo +0.64"], "dipole_D": 4.06, "symmetry_number": 1}, "SiH3SiH2Cl": {"spin": "singlet", "reacting_bonds": ["Si–Cl 2.06 Å, order 1.11"], "charges_e": ["Si +0.25"], "dipole_D": 1.44, "symmetry_number": 1}}, "reaction_enthalpy_at_298_K_kJ_mol": {"ωB97M-V": 32.4, "PW6B95-D3(BJ)": 42.1, "PBE0-D3(BJ)": 42.4, "r²SCAN-D4": 48.0, "range": "15.6 kJ/mol, 38% of their mean size", "signs": "agree"}, "of_which_zero_point_kJ_mol": 0.9, "reaction_entropy_at_298_K_J_mol_K": 24.3, "ωB97M-V_reaction_free_energy_at_1_bar_kJ_mol": {"100 °C": 23.2, "200 °C": 20.7, "300 °C": 18.2, "400 °C": 15.6}, "paths": [{"whole_spin": "singlet", "tries": 176, "path": "The lowest found. A lower one may exist.", "stages": [{"saddle_between": "the reactants' complex and the products' complex, by descents on the potential, whose saddle is like this one", "imaginary_mode_cm-1": "248i", "enthalpy_over_the_free_reactants_at_298_K_kJ_mol": {"ωB97M-V": 78.2, "PW6B95-D3(BJ)": 72.2, "PBE0-D3(BJ)": 70.0, "r²SCAN-D4": 80.9, "range": "10.9 kJ/mol, 14% of their mean size", "signs": "agree"}, "of_which_zero_point_kJ_mol": 6.2, "entropy_at_298_K_J_mol_K": -179.4, "parting": ["Mo–Cl 2.53 Å, order 0.51", "Si–H 1.68 Å, order 0.44"], "forming": ["Mo–H 1.78 Å, order 0.41", "Si–Cl 2.33 Å, order 0.66"], "other_bonds_between_the_two": ["Mo–Si 3.11 Å, order 0.19"], "charge_on_the_first_reactants_atoms_e": 0.06, "structure_Å": "Mo 0.00 0.00 0.00; C -0.39 3.70 1.21; H -0.32 4.80 1.21; H -1.45 3.42 1.27; H 0.12 3.32 2.11; C 0.26 3.13 -0.06; C 1.73 3.56 -0.15; H 2.29 3.20 0.73; H 1.81 4.66 -0.20; H 2.20 3.13 -1.05; C -0.51 3.55 -1.31; H -0.50 4.65 -1.41; H -0.05 3.11 -2.21; H -1.55 3.21 -1.26; N 0.23 1.69 0.01; C -2.46 0.56 2.65; H -1.82 1.45 2.57; H -3.39 0.84 3.19; H -1.92 -0.19 3.24; C -2.81 0.02 1.26; C -3.68 -1.24 1.37; H -3.91 -1.65 0.38; H -3.16 -2.01 1.95; H -4.63 -1.00 1.88; C -3.49 1.08 0.40; H -4.45 1.38 0.85; H -2.86 1.97 0.31; H -3.70 0.70 -0.61; N -1.55 -0.36 0.63; Cl 1.49 -0.74 1.64; Cl 1.11 -1.75 -1.45; Si -0.47 -0.90 -2.94; H -0.56 0.20 -1.68; H -0.90 0.34 -3.65; H 0.37 -1.53 -4.00; Si -2.34 -2.17 -2.40; H -2.72 -3.00 -3.58; H -3.47 -1.27 -2.07; H -2.06 -3.06 -1.25"}]}], "rates": {"°C": [100, 200, 300, 400], "log10_rate_constant_cm3_per_molecule_and_s": {"ωB97M-V": [-26.8, -24.4, -22.8, -21.6], "PW6B95-D3(BJ)": [-26.0, -23.7, -22.2, -21.2], "PBE0-D3(BJ)": [-25.6, -23.5, -22.0, -21.0], "r²SCAN-D4": [-27.2, -24.7, -23.0, -21.8], "range": [1.6, 1.2, 1.0, 0.8]}, "ωB97M-V_log10_chance_per_collision": [-17.3, -14.9, -13.4, -12.2], "ωB97M-V_limited_at_300_°C_by": "a saddle", "ωB97M-V_tunnelling_factor_at_the_highest_saddle": [1.0, 1.0, 1.0, 1.0]}, "run_times": ["search over shapes, conformers and spins, with the learned potential OrbMol-v2, 2 runs (31 atoms): 95 to 160 s each on 16 vCPUs (AMD EPYC, Intel Xeon).", "ωB97X-D3(BJ) relaxations and vibrations, and single points in four functionals, in PySCF, 2 runs (31 atoms): 3,631 to 3,933 s each on 16 vCPUs (AMD EPYC, Intel Xeon).", "search over shapes, conformers and spins, with the learned potential OrbMol-v2, 2 runs (8 atoms): 12 to 16 s each on 4 vCPUs (Intel Xeon).", "ωB97X-D3(BJ) relaxations and vibrations, and single points in four functionals, in PySCF, 2 runs (8 atoms): 60 to 114 s each on 4 vCPUs (AMD EPYC, Intel Xeon).", "search for a reaction's path, with the learned potential OrbMol-v2, 2 runs (39 atoms): 3,148 to 4,622 s each on 16 vCPUs (AMD EPYC).", "ωB97X-D3(BJ) saddle search and vibrations, and single points in four functionals, in PySCF (39 atoms): 6,132 s on 32 vCPUs (AMD EPYC)."]}